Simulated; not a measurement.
{"formula": "CoNb3Te6", "space_group": "P6_322", "property": "magnetic ground state among collinear orders", "method": {"name": "r²SCAN", "program": "dft", "known_error": "On metals of V to Ni other than oxides and halides in our tests, it told rightly whether a magnet has a net moment or is an antiferromagnet in 82 of 96, made strong magnets' net moments 14% too large on average, and gave moments to 13 of 22 that have no magnetic order. Its competing phases and elements may have used any of our builds. Put on one zero, their energies agreed within 0.13 meV per atom in nine of ten, but about one magnetic run in fifty ended in another state."}, "notes": ["The moments are spins alone, and a site's is that within a sphere whose radius is about 0.4 of its atom's shortest bond.", "A label such as Nb1 counts that element's sites, in the structure's order.", "The values with spin–orbit coupling rest on a further run, with no atom moved and the spins started along c. All the others leave it out.", "Plain r²SCAN's moments in the antiferromagnetic metals that we tested were about right where the measured ones are large, but 1 to 2 μB too high where those are about 2 μB or less. Plain r²SCAN also gives moments, small or large, to many metals that have no magnetic order."], "caution": "Some of these results are doubtful; see the notes after them.", "structure": {"cell": {"a": 6.517, "c": 13.366}, "sites": [["Co", "2c", "1/3", "2/3", 0.25], ["Nb", "2a", 0, 0, 0], ["Nb", "4f", "1/3", "2/3", 0.0023], ["Te", "12i", 0.0053, 0.3341, 0.6328]], "relaxed_in": "r²SCAN", "starting_structure": "a guess, made by putting other elements into another crystal's structure, and relaxing or resizing it with learned potentials"}, "values": {"magnetic_order": "antiferromagnetic", "kind_of_order_is_decided_in_this_method": true, "net_moment_μB_per_formula_unit": 0.0, "site_moments_μB": {"Co": [2.02, -2.02], "Nb1": [0.06, -0.06]}, "with_spin_orbit": {"sizes_of_spin_moments_μB": {"Co": 2.01}}, "without_it_on_the_same_k_points": {"sizes_of_spin_moments_μB": {"Co": 2.02}}, "list_of_orders": [{"order": "the ground state's order (spins opposed in 2/3 of the Co–Co pairs at 6.52 Å and 2/3 at 7.67 Å)", "energy_meV_per_magnetic_atom": -26}, {"order": "spins opposed in 2/3 of the Co–Co pairs at 6.52 Å and half at 7.67 Å", "energy_meV_per_magnetic_atom": -21}, {"order": "spins opposed in 2/3 of the Co–Co pairs at 6.52 Å and 1/3 at 7.67 Å", "energy_meV_per_magnetic_atom": -18.9}, {"order": "spins opposed in none of the Co–Co pairs at 6.52 Å and all at 7.67 Å", "energy_meV_per_magnetic_atom": -5.9}, {"order": "parallel spins", "energy_meV_per_magnetic_atom": 0}]}, "ground_state": {"method": "r²SCAN", "program": "dft", "energy_above_hull_meV_per_atom": 62}, "notes_on_the_results": {"notes": ["By their coarse meshes of k-points, the list's energies can be several meV off.", "Spins are opposed in 2/3 of the Co–Co pairs at 6.52 Å and in 2/3 at 7.67 Å. The spins form alternating (110) layers, 3.3 Å apart. With its spins parallel, the net moment is 2.54 μB per formula unit, which counts the spin outside the spheres too.", "This is the lowest state found from nine collinear starts. The list's distances and energies, per Co, are from rougher runs with fewer k-points, on the structure relaxed from parallel spins. With the full k-points, and relaxed only where that promised a gain, this state lies 27 meV per Co below parallel spins. Relaxing this order promised next to no gain, so its structure is the one to which the parallel start relaxed. The list leaves out further states, from −3.4 up.", "By our own fit to the orders' energies, the Co–Co pairs at 6.52 Å favour opposed spins, yet this order has 1/3 of them parallel. So a non-collinear order, which this search leaves out, may be lower."]}}